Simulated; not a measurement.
{"material": "P6/mmm La₁₀Si₈O₃(10-10) on I4/mmm Ca₄P₂O(001)", "family": "metals on semiconductors and insulators", "design": {"substrate": "Ca4P2O", "film": "La10Si8O3", "fit": 1}, "method": "One abrupt interface between two stoichiometric slabs in vacuum, at 0 K, with the film strained to the substrate. Indices are on the axes of each space group's standard setting. Each crystal was relaxed beforehand in r²SCAN+rVV10 in VASP. The learned potential PET-MAD ranked its faces and endings, and with D3 chose the arrangement, and but for magnetic metals and some other magnets set the film's thinning and inner displacements and each slab's far face, which DFT holds as they are. r²SCAN+rVV10 in our DFT code (PAW, 480 eV, dipole correction) relaxed up to 6 Å on each side of the interface, and the same atoms of each slab alone, for up to three pairs of endings. The values are those of the pair with the highest work of separation less the cost of its two cuts, which is the potential's less what the bare slabs gain in DFT. Band edges are those of the unstrained bulk crystals in HSE06, plus any spin–orbit shift from r²SCAN in VASP, lined up by the atoms' potentials in each slab's middle, and followed to the interface along any field there.", "check_against_measurements": {"summary": "The barriers were compared with published measurements on 249 pairs, whatever face was measured and with a pair's two barriers related by its measured gap, and were 0.45 eV off for electrons and 0.53 for holes (root mean square), with the largest misses on wide gaps. Their differences between two substrates under one metal beat predicting none, though for electrons only narrowly without the gaps of over 5 eV, but those between two metals on one substrate didn't: they were 0.44 eV off against 0.38, though 70% of those measured at 0.2 eV or more had the right sign. The works were compared with those of 62 pairs, mostly from liquid drops on ceramics or glass and then raised by 28% (the median by which the solid metals' calculated surface energies exceed their liquids' measured surface tensions), and were 0.76 J/m² too high on average, most of all on nitrides, SiC and diamond, and their differences were worse than predicting none (1.04 against 0.54 J/m²). The dipole is unchecked. Where two metals' barriers were calculated to differ by 0.65 eV or more, the measured difference was typically a third of that, so a ranking of metals is the calculation's, and may not hold in real contacts. The 25 electron barriers that were calculated at 0.6 eV or less, with 1.5 eV or more for holes, were 0.5 eV too low on average. About a fifth of the library was added after this comparison: most of its magnets, ordered alloys and semimetals, every crystal of over 24 atoms, and those with Pr, Nd or a noble gas. Eleven electron barriers with those metals, seven of them Cr's, were then 0.77 eV off, or 0.43 without Cr on BN, which was 2.2 eV too low. Three more were stopped unfinished.", "properties": {"electron barrier": {"bar": "missed, with an error in a change of substrate of 0.63 eV, against a bar of 0.40 and 1.31 for predicting no change", "least_change_taken_as_resolved": "0.65 eV"}, "hole barrier": {"bar": "missed, with an error in a change of substrate of 0.80 eV, against a bar of 0.40 and 1.71 for predicting no change", "least_change_taken_as_resolved": "0.8 eV"}}, "failed": {"a barrier's change between two metals on one substrate": "an error of 0.44 eV, against a bar of 0.40 and 0.38 for predicting no change", "work of separation": "an error in a change of 1.04 J/m², against a bar of 0.45 and 0.54 for predicting no change"}}, "known_limit": "Against measurements of liquid metals on crystals with a gap, this method's works of separation did worse than predicting no change. They are those of ideal, clean faces, and can be many times the measured ones, above all on diamond, SiC and nitrides. Our DFT code often warns that a k-mesh, which is shifted off Γ, lacks the crystal's symmetry. For 107 bulk crystals with that warning, the HSE06 gaps were within 0.1 eV of VASP's. Its effect on the slabs is untested.", "warnings": ["Nothing tests how far the two crystals would react in time, or whether this interface could be grown. Other faces, endings or oxygen contents can give very different values."], "caution": "Some of these results are doubtful; see the notes after them.", "substrate": {"formula": "Ca4P2O", "space_group": "I4/mmm", "lattice_lengths_A": [4.483, 4.483, 15.008], "face": "(001)", "cells_in_the_ending": 1, "outer_planes_before_relaxing": "Ca, P at 0.6 Å, Ca₂O at 2.6 Å", "on_the_relaxed_bare_face": "each element's outermost atom lies at a depth of 0.0 Å for Ca, 0.4 Å for P and 2.5 Å for O", "hse06_gap_eV": 2.04, "r2scan_rvv10_gap_without_spin_orbit_coupling_eV": 1.58, "spin_orbit_coupling_included": false, "bare_ionisation_energy_eV": 3.95, "bare_electron_affinity_eV": 1.91}, "film": {"formula": "La10Si8O3", "space_group": "P6/mmm", "lattice_lengths_A": [10.943, 10.943, 4.663], "face": "(10-10)", "cells_in_the_ending": 1, "outer_planes_before_relaxing": "La₂Si₂, Si at 1.2 Å, La at 2.0 Å, La₂O₂ at 2.7 Å", "on_the_relaxed_bare_face": "each element's outermost atom lies at a depth of 0.0 Å for La, 0.1 Å for Si and 2.4 Å for O", "note": "The lattice lengths are the unstrained crystal's, and the bare levels the strained film's.", "bare_work_function_eV": 3.06}, "fit": "2 cells of La₁₀Si₈O₃(10-10) on 5 of Ca₄P₂O(001), with [0001] along [010], in 100.5 Å² and 189 atoms; the film is strained by +2.4% and −3.9% in the plane and +1.4% along its normal", "values": {"electron_barrier_eV": 0.54, "hole_barrier_eV": 1.5, "work_of_separation_J_per_m2": 1.32, "shortest_distance_across_A": 2.88, "interface_dipole_eV": 0.61}, "standard_errors": {}, "definitions": {"electron_barrier_eV": "The substrate's conduction edge less the Fermi level.", "hole_barrier_eV": "The Fermi level less the substrate's valence edge.", "work_of_separation_J_per_m2": "The energy to part the interface into two relaxed slabs, with the film still strained.", "shortest_distance_across_A": "The shortest distance between an atom of the substrate and one of the film.", "interface_dipole_eV": "How far joining raises the film's levels against the substrate's, from where a common vacuum level puts them."}, "search": ["the learned potential PET-MAD, with D3's dispersion, relaxed 30 placings of 3 pairs of endings, and has a work of separation of 1.41 J/m² for this one", "Ca₄P₂O ends, before relaxing and in one cell of its face, in Ca, P at 0.6 Å, Ca₂O at 2.6 Å", "La₁₀Si₈O₃ ends, before relaxing and in one cell of its face, in La₂Si₂, Si at 1.2 Å, La at 2.0 Å, La₂O₂ at 2.7 Å"], "other_endings": ["in the same DFT with La₁₀Si₈O₃ ending in La₂Si₂O, La₂Si₂ at 2.0 Å, which ranks 0.39 J/m² behind: electron barrier 0.65 eV, hole barrier 1.38 eV, dipole +0.24 eV and work of separation 0.91 J/m², with a bare work function of 2.81 eV for La₁₀Si₈O₃ and Si–Ca nearest across (its joined cell's furthest atom, of Ca, moved 0.91 Å; less sure, for a slab that may have changed form)", "in the same DFT with La₁₀Si₈O₃ ending in LaO, La at 0.8 Å, Si at 1.6 Å, La₂Si₂ at 2.7 Å (the cut goes through a plane of La₂O₂, and leaves it partly filled, with LaO), which ranks 0.43 J/m² behind: electron barrier 0.53 eV, hole barrier 1.51 eV, dipole +0.05 eV and work of separation 0.81 J/m², with a bare work function of 2.49 eV for La₁₀Si₈O₃ and O–Ca nearest across (its joined cell's furthest atom, of Ca, moved 1.54 Å; less sure, for a rearranged joined cell, the start of a reaction or of mixing and a slab that may have changed form)"], "bonding": "shortest distance across 2.88 Å (La–P, the film's atom first); contacts within 1.17 times their covalent radii and 0.7 Å of both atoms' shortest: La–P 4.0 per nm² at 2.88–3.16 Å, Si–Ca 5.0 per nm² at 2.97–3.22 Å", "structure": {"cell_A": [[4.483, 0.0, 0.0], [0.0, 22.415, 0.0], [0.0, 0.0, 53.76]], "symbols": "Ca P Ca Ca O P Ca Ca P Ca Ca O P Ca Ca P Ca Ca O P Ca Ca P Ca Ca O P Ca Ca P Ca Ca O P Ca Ca P Ca Ca O P Ca Ca P Ca Ca O P Ca Ca P Ca Ca O P Ca Ca P Ca Ca O P Ca Ca P Ca Ca O P Ca Ca P Ca Ca O P Ca Ca P Ca Ca O P Ca Ca P Ca Ca O P Ca Ca P Ca Ca O P Ca Ca P Ca Ca O P Ca La La Si Si O La La Si Si Si La La La O O La Si Si Si La La La La Si Si O La La Si Si Si La La La O O La Si Si Si La La La La Si Si O La La Si Si Si La La La O O La Si Si Si La La La La Si Si O La La Si Si Si La La La O O La Si Si Si La La", "substrate_atoms": 105, "positions_from_the_learned_potential_A": [[0.0, 0.01, 6.83], [2.24, 2.24, 7.28], [2.24, 22.41, 9.34], [4.48, 2.24, 9.35], [4.48, 22.41, 9.3], [2.24, 2.24, 11.4], [4.48, 4.48, 11.96], [2.24, 2.24, 14.27], [0.0, 0.0, 14.83], [0.0, 2.24, 16.87], [2.24, 0.0, 16.87], [2.24, 2.24, 16.87], [0.0, 0.0, 18.91], [2.24, 2.24, 19.47], [0.0, 0.0, 21.77], [2.24, 2.24, 22.33], [2.24, 0.02, 24.36], [4.48, 2.29, 24.31], [0.0, 0.05, 24.48], [2.24, 2.33, 26.43], [0.01, 4.88, 26.83], [0.0, 4.49, 6.83], [2.24, 6.72, 7.28], [2.24, 4.48, 9.34], [4.48, 6.72, 9.35], [4.48, 4.48, 9.3], [2.24, 6.72, 11.4], [4.48, 8.97, 11.96], [2.24, 6.72, 14.27], [0.0, 4.48, 14.83], [0.0, 6.72, 16.87], [2.24, 4.48, 16.87], [2.24, 6.72, 16.87], [0.0, 4.48, 18.91], [2.24, 6.72, 19.47], [0.0, 4.48, 21.77], [2.24, 6.72, 22.33], [2.24, 4.52, 24.32], [4.48, 6.73, 24.18], [0.0, 4.5, 24.29], [2.24, 6.72, 26.24], [0.01, 8.61, 26.9], [0.0, 8.97, 6.83], [2.24, 11.21, 7.28], [2.24, 8.96, 9.34], [4.48, 11.21, 9.35], [4.48, 8.96, 9.3], [2.24, 11.21, 11.4], [4.48, 13.45, 11.96], [2.24, 11.21, 14.27], [0.0, 8.97, 14.83], [0.0, 11.21, 16.87], [2.24, 8.97, 16.87], [2.24, 11.21, 16.87], [0.0, 8.97, 18.91], [2.24, 11.21, 19.47], [0.0, 8.97, 21.77], [2.24, 11.21, 22.33], [2.24, 8.93, 24.35], [4.48, 11.15, 24.34], [0.0, 8.95, 24.29], [2.24, 11.06, 26.54], [0.0, 13.03, 26.99], [0.0, 13.45, 6.83], [2.24, 15.69, 7.28], [2.24, 13.45, 9.34], [4.48, 15.69, 9.35], [4.48, 13.45, 9.3], [2.24, 15.69, 11.4], [4.48, 17.93, 11.96], [2.24, 15.69, 14.27], [0.0, 13.45, 14.83], [0.0, 15.69, 16.87], [2.24, 13.45, 16.87], [2.24, 15.69, 16.87], [0.0, 13.45, 18.91], [2.24, 15.69, 19.47], [0.0, 13.45, 21.77], [2.24, 15.69, 22.33], [2.24, 13.42, 24.41], [0.0, 15.66, 24.52], [0.0, 13.38, 24.52], [2.24, 15.57, 26.49], [0.01, 17.96, 27.18], [0.0, 17.94, 6.83], [2.24, 20.17, 7.28], [2.24, 17.93, 9.34], [4.48, 20.17, 9.35], [4.48, 17.93, 9.3], [2.24, 20.17, 11.4], [4.48, 22.41, 11.96], [2.24, 20.17, 14.27], [0.0, 17.93, 14.83], [0.0, 20.17, 16.87], [2.24, 17.93, 16.87], [2.24, 20.17, 16.87], [0.0, 17.93, 18.91], [2.24, 20.17, 19.47], [0.0, 17.93, 21.77], [2.24, 20.17, 22.33], [2.24, 17.92, 24.45], [4.48, 20.19, 24.48], [0.0, 17.93, 24.59], [2.24, 20.33, 26.48], [0.0, 0.33, 26.92], [2.25, 17.97, 46.72], [0.0, 12.33, 46.93], [0.01, 15.61, 46.81], [0.0, 9.09, 46.72], [2.25, 12.34, 46.3], [2.25, 14.4, 44.84], [2.25, 10.33, 44.77], [0.01, 7.93, 44.69], [0.01, 16.74, 44.76], [0.0, 12.38, 43.59], [2.25, 17.85, 42.79], [0.01, 9.44, 41.93], [0.01, 15.09, 41.97], [2.25, 9.75, 42.15], [2.25, 15.35, 42.23], [2.25, 12.26, 41.26], [0.01, 6.72, 40.42], [0.0, 11.14, 39.28], [0.01, 13.55, 39.29], [2.25, 15.89, 39.18], [2.25, 8.8, 39.14], [2.25, 12.35, 37.2], [0.01, 17.92, 37.1], [0.01, 9.95, 37.19], [0.01, 14.76, 37.19], [2.25, 18.1, 37.44], [2.25, 8.91, 35.17], [2.25, 15.79, 35.09], [0.01, 13.55, 35.1], [0.01, 11.16, 35.13], [4.48, 17.97, 34.06], [2.25, 12.37, 33.14], [0.0, 15.0, 32.28], [0.0, 9.54, 32.32], [2.25, 15.18, 32.77], [2.25, 10.15, 32.21], [2.25, 17.98, 31.81], [4.48, 12.58, 30.27], [0.0, 16.82, 29.95], [4.48, 7.86, 29.83], [2.25, 10.47, 29.52], [2.25, 14.86, 29.26], [2.25, 6.76, 46.72], [0.0, 1.12, 46.93], [0.01, 4.4, 46.81], [0.0, 20.3, 46.72], [2.25, 1.14, 46.3], [2.25, 3.2, 44.84], [2.25, 21.54, 44.77], [0.01, 19.13, 44.69], [0.01, 5.53, 44.76], [0.0, 1.17, 43.59], [2.25, 6.64, 42.79], [0.01, 20.65, 41.93], [0.01, 3.88, 41.97], [2.25, 20.96, 42.15], [2.25, 4.14, 42.23], [2.25, 1.05, 41.26], [0.01, 17.93, 40.42], [0.0, 22.34, 39.28], [0.01, 2.34, 39.29], [2.25, 4.68, 39.18], [2.25, 20.01, 39.14], [2.25, 1.14, 37.2], [0.01, 6.72, 37.1], [0.01, 21.15, 37.19], [0.01, 3.55, 37.19], [2.25, 6.9, 37.44], [2.25, 20.12, 35.17], [2.25, 4.58, 35.09], [0.01, 2.34, 35.1], [0.01, 22.36, 35.13], [4.48, 6.83, 33.97], [2.25, 1.1, 33.27], [0.0, 3.61, 32.21], [0.0, 20.97, 32.32], [2.25, 3.93, 32.71], [2.25, 20.82, 32.83], [2.24, 6.5, 31.53], [4.48, 0.99, 30.28], [4.48, 5.37, 29.77], [0.0, 19.16, 29.97], [2.25, 21.07, 29.27], [2.25, 2.98, 29.25]], "relaxed_positions_A": [[0.0, 0.01, 6.83], [2.24, 2.24, 7.28], [2.24, 22.41, 9.34], [4.48, 2.24, 9.35], [4.48, 22.41, 9.3], [2.24, 2.24, 11.4], [4.48, 4.48, 11.96], [2.24, 2.24, 14.27], [0.0, 0.0, 14.83], [0.0, 2.24, 16.87], [2.24, 0.0, 16.87], [2.24, 2.24, 16.87], [0.0, 0.0, 18.91], [2.24, 2.24, 19.47], [0.0, 0.0, 21.77], [2.24, 2.24, 22.33], [2.24, 0.02, 24.36], [4.48, 2.3, 24.34], [0.0, 0.05, 24.45], [2.24, 2.33, 26.42], [0.0, 4.9, 26.87], [0.0, 4.49, 6.83], [2.24, 6.72, 7.28], [2.24, 4.48, 9.34], [4.48, 6.72, 9.35], [4.48, 4.48, 9.3], [2.24, 6.72, 11.4], [4.48, 8.97, 11.96], [2.24, 6.72, 14.27], [0.0, 4.48, 14.83], [0.0, 6.72, 16.87], [2.24, 4.48, 16.87], [2.24, 6.72, 16.87], [0.0, 4.48, 18.91], [2.24, 6.72, 19.47], [0.0, 4.48, 21.77], [2.24, 6.72, 22.33], [2.24, 4.52, 24.33], [4.48, 6.74, 24.19], [0.0, 4.5, 24.26], [2.24, 6.72, 26.21], [0.0, 8.62, 26.96], [0.0, 8.97, 6.83], [2.24, 11.21, 7.28], [2.24, 8.96, 9.34], [4.48, 11.21, 9.35], [4.48, 8.96, 9.3], [2.24, 11.21, 11.4], [4.48, 13.45, 11.96], [2.24, 11.21, 14.27], [0.0, 8.97, 14.83], [0.0, 11.21, 16.87], [2.24, 8.97, 16.87], [2.24, 11.21, 16.87], [0.0, 8.97, 18.91], [2.24, 11.21, 19.47], [0.0, 8.97, 21.77], [2.24, 11.21, 22.33], [2.24, 8.94, 24.36], [4.48, 11.15, 24.34], [0.0, 8.95, 24.22], [2.24, 11.05, 26.5], [0.0, 13.0, 27.03], [0.0, 13.45, 6.83], [2.24, 15.69, 7.28], [2.24, 13.45, 9.34], [4.48, 15.69, 9.35], [4.48, 13.45, 9.3], [2.24, 15.69, 11.4], [4.48, 17.93, 11.96], [2.24, 15.69, 14.27], [0.0, 13.45, 14.83], [0.0, 15.69, 16.87], [2.24, 13.45, 16.87], [2.24, 15.69, 16.87], [0.0, 13.45, 18.91], [2.24, 15.69, 19.47], [0.0, 13.45, 21.77], [2.24, 15.69, 22.33], [2.24, 13.42, 24.42], [0.0, 15.66, 24.53], [0.0, 13.38, 24.48], [2.24, 15.59, 26.48], [0.0, 17.98, 27.22], [0.0, 17.94, 6.83], [2.24, 20.17, 7.28], [2.24, 17.93, 9.34], [4.48, 20.17, 9.35], [4.48, 17.93, 9.3], [2.24, 20.17, 11.4], [4.48, 22.41, 11.96], [2.24, 20.17, 14.27], [0.0, 17.93, 14.83], [0.0, 20.17, 16.87], [2.24, 17.93, 16.87], [2.24, 20.17, 16.87], [0.0, 17.93, 18.91], [2.24, 20.17, 19.47], [0.0, 17.93, 21.77], [2.24, 20.17, 22.33], [2.24, 17.92, 24.46], [4.48, 20.19, 24.49], [0.0, 17.93, 24.54], [2.24, 20.33, 26.48], [0.0, 0.29, 26.93], [2.24, 17.96, 46.79], [-0.0, 12.33, 47.01], [0.0, 15.6, 46.89], [-0.0, 9.08, 46.8], [2.24, 12.34, 46.38], [2.24, 14.4, 44.92], [2.24, 10.33, 44.85], [0.0, 7.92, 44.77], [0.0, 16.73, 44.84], [-0.0, 12.37, 43.67], [2.24, 17.84, 42.87], [0.0, 9.44, 42.01], [0.0, 15.08, 42.05], [2.24, 9.75, 42.23], [2.24, 15.34, 42.31], [2.24, 12.25, 41.34], [0.0, 6.72, 40.5], [-0.0, 11.13, 39.36], [0.0, 13.54, 39.37], [2.24, 15.88, 39.26], [2.24, 8.79, 39.22], [2.24, 12.34, 37.28], [0.0, 17.92, 37.18], [0.0, 9.94, 37.27], [0.0, 14.75, 37.27], [2.24, 18.1, 37.52], [2.24, 8.9, 35.25], [2.24, 15.78, 35.17], [0.0, 13.54, 35.18], [0.0, 11.15, 35.21], [4.48, 17.95, 34.15], [2.24, 12.39, 33.22], [0.0, 14.98, 32.33], [0.0, 9.55, 32.4], [2.24, 15.25, 32.83], [2.24, 10.21, 32.17], [2.24, 17.99, 31.93], [4.48, 12.65, 30.23], [0.0, 16.84, 30.02], [4.48, 7.87, 29.89], [2.24, 10.51, 29.62], [2.24, 14.9, 29.28], [2.24, 6.75, 46.79], [-0.0, 1.12, 47.01], [0.0, 4.4, 46.89], [-0.0, 20.29, 46.8], [2.24, 1.13, 46.38], [2.24, 3.19, 44.92], [2.24, 21.53, 44.85], [0.0, 19.13, 44.77], [0.0, 5.52, 44.84], [-0.0, 1.16, 43.67], [2.24, 6.64, 42.87], [0.0, 20.64, 42.01], [0.0, 3.88, 42.05], [2.24, 20.95, 42.23], [2.24, 4.14, 42.31], [2.24, 1.04, 41.34], [0.0, 17.92, 40.5], [-0.0, 22.34, 39.36], [0.0, 2.34, 39.37], [2.24, 4.67, 39.26], [2.24, 20.0, 39.22], [2.24, 1.13, 37.28], [0.0, 6.71, 37.18], [0.0, 21.15, 37.27], [0.0, 3.55, 37.27], [2.24, 6.89, 37.52], [2.24, 20.11, 35.25], [2.24, 4.57, 35.17], [0.0, 2.33, 35.18], [0.0, 22.36, 35.21], [4.48, 6.8, 34.03], [2.24, 1.1, 33.34], [0.0, 3.62, 32.28], [0.0, 20.98, 32.39], [2.24, 3.9, 32.8], [2.24, 20.68, 32.87], [2.24, 6.52, 31.61], [4.48, 0.96, 30.31], [4.48, 5.36, 29.8], [0.0, 19.17, 30.02], [2.24, 21.07, 29.32], [2.24, 2.97, 29.27]], "largest_force_eV_per_A": 0.06}, "notes_on_the_results": {"warnings": ["In the joined cell, through much of the slab of La₁₀Si₈O₃, some distances between neighbours have changed by about 0.4 Å beyond any strain, so it may no longer have the structure that is named."]}, "run_times": ["structure search with the learned potential PET-MAD and D3 (189 atoms): 347 s on 16 vCPUs (Intel Xeon).", "r²SCAN+rVV10 potentials and edges of a bulk crystal in our DFT code (7 atoms): 5 s on 16 vCPUs (AMD EPYC).", "HSE06 band edges of a bulk crystal in our DFT code (7 atoms): 6 s on 16 vCPUs (AMD EPYC).", "r²SCAN+rVV10 relaxation of a slab in our DFT code, 6 runs (84 to 189 atoms): 150 to 2,679 s each on 16 vCPUs (Intel Xeon).", "r²SCAN+rVV10 single point of a slab in our DFT code, 3 runs (189 atoms): 353 to 409 s each on 60 vCPUs (AMD EPYC, Intel Xeon).", "r²SCAN+rVV10 single point of a slab in our DFT code, 3 runs (84 to 105 atoms): 173 to 409 s each on 16 vCPUs (Intel Xeon).", "r²SCAN+rVV10 relaxation of a slab in our DFT code (84 atoms): 1,995 s on 16 vCPUs (Intel Xeon).", "r²SCAN+rVV10 single point of a slab in our DFT code (84 atoms): 739 s on 16 vCPUs (Intel Xeon)."]}